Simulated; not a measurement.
{"property": "local vibrational modes of a defect", "host": "zinc-blende GaAs", "formula": "GaAs", "defect": "As on a site of Ga paired with O on a site of As", "symbol": "As_Ga–O_As", "charge": "-1", "space_group_of_the_host": "F-43m", "series": ["Local modes of O on a site of As paired with another defect, in zinc-blende GaAs", "Local modes of As_Ga–O_As in zinc-blende GaAs, by charge", "Local modes of As_Ga–O_As(-1) across hosts"], "method": "Every value is calculated by DFT, and not measured, in the plane-wave PAW program VASP 6.6.1, and is in the meta-GGA r²SCAN unless it's under another method's name. The cell has 64 sites, on the lattice of r²SCAN in our DFT code, with a shifted 2×2×2 k-mesh, a cutoff of 500 eV and the PAW files As_GW, Ga_d_GW and O_GW_new. Its charge has a uniform background, and its forces no correction for that. Each run began with a rough one in PBEsol, from neutral atoms, whose mismatch in charge can set off a BRMIX warning there. The form and spin that it starts from were the lowest at this charge in HSE06, in a search of many sites, shapes and spins in our DFT code, on an earlier build, in which this charge is stable for some Fermi levels. That leaves out states whose carrier spreads into the host's bands. Such a search misses a lower form in about 4% of cases. r²SCAN relaxed that start, and moved the light atom (O#1) by ±0.02 Å along three axes. The other force constants began as the perfect supercell's in r²SCAN, with guessed springs for new bonds. Those that a local mode needs were then calculated, by further moves along it, until at least 95% of it lay along calculated moves. That analysis is by our own code. To compare methods, the GGAs PBEsol and RPBE were each set to relax the defect in that cell, and to move it there along the highest of those modes, up to three (only the highest of a degenerate set), allowing for a small change in their shape. All keep that one lattice. Each method's own would change its values. There is no dispersion term, spin–orbit coupling, temperature or zero-point expansion of the lattice.", "lab_check": "For modes of heavier atoms, r²SCAN passed a check against 45 measured lines in semiconductors, with none in an oxide. It found no mode for one. Its harmonic values of the rest were 2.0% off on average and 9% at worst, and its changes between defects in one host were 8% off, with the right sign in 269 of the 270 that were over 3%. HSE06 was about 2% off, and PBEsol and RPBE 3 to 4% too low. Over both H and heavier atoms, 45 isotope shifts were 4.6% off. Most of the measured lines were read in abstracts, reviews and tables, and no mode in a gap of the host's bands was among them.", "known_error": "No larger cell was tried in this host. In silicon, a cell of this size with this k-mesh mostly gave wavenumbers up to 3% lower than one of 216 sites, and another structure for H beside Pt or Ag. Harder PAW files at 950 eV changed 115 defects' modes by 0.5% on average and 7% at most. Moving every atom changed three defects' by at most 0.2%. A mode near a band's edge can count as local in one cell and not in another, and one can be missed if it's weakly localised, above all in a gap, or if it lies mostly on a displaced neighbour. Under 1,000 cm⁻¹ HSE06's values, which come from its forces, are now and then rough. ", "definitions": "A local mode here lies outside the perfect crystal's phonon bands (over 1% above their top, or in a gap and 2.5% clear of them), and has at least 30% of its kinetic energy on the light atoms and their neighbours. The defect's other atoms may have modes of their own, which are given apart, and only where they were calculated and lie over 2% above the bands. The point group is that of the atoms within about 3 Å of the defect, to 0.05 Å. Modes that it makes degenerate are given as one, at their mean, since the cell's shape and its k-points can split them, and can lower the point group too. Wavenumbers are harmonic unless they're called anharmonic, and are for each element's commonest isotope. Whether a mode shows in infrared absorption or Raman scattering isn't calculated. A light atom's force constants and own wavenumbers are with every other atom held, along its three principal axes, and aren't lines of a spectrum. Its quartiles are those of the wavenumbers among which its kinetic energy along that axis is shared once all atoms move. Inside the host's bands these are rough, since they rest mostly on the perfect crystal's force constants, and are no sharp lines. A small v is a vacancy.", "notes": ["In the search this charge was stable over less than 0.15 eV of Fermi levels in HSE06 and not stable in r²SCAN, so it may not occur in equilibrium.", "In a cell of 64 sites with one k-point its structure, its electrons or its highest mode changed, so the methods aren't compared there, and HSE06 wasn't run.", "Its values may then still depend on the cell's size and the k-points."], "structure_in_r²SCAN": {"shape": "One As lies 0.80 Å from a 4-fold site of Ga, with 3 As at 2.51 to 3.07 Å, 1 Ga at 2.67 Å and 1 O at 2.76 Å. One O lies 0.92 Å from a 4-fold site of As, with 2 Ga at 1.87 Å. Those two atoms are 2.76 Å apart.", "point_group": "Cs", "atoms_Å": {"O#1": "0.000 0.000 0.000", "Ga#2": "-0.694 -1.412 -1.014", "Ga#3": "-0.694 1.014 1.412", "As#4": "2.276 -1.105 1.103"}, "largest_force_left_eV/Å": 0.007}, "electrons_in_r²SCAN": {"net_spin_μB": 0, "least_gap_within_one_spin_at_the_k_point_eV": 0.98, "energies_of_other_net_spins_above_it_unrelaxed_eV": {"2 μB": 1.05}}, "top_of_the_host's_phonon_bands_in_r²SCAN": "285 cm⁻¹, from the force constants of a perfect cell of 216 sites. Those lack the long-range field of the longest longitudinal optical waves, which may lie higher, or in a gap. Without that field a gap among the optical bands can also close, and a mode in it then isn't listed.", "local_modes": [{"r²SCAN_wavenumber_cm⁻¹": 623, "degeneracy": 1, "lies": "119% above the host's phonon bands", "motion": "O#1 moves to and fro between Ga#3 and Ga#2, lengthening one distance as it shortens the other: an asymmetric stretch.", "shares_of_its_kinetic_energy": {"O#1": 0.9, "Ga#2": 0.05, "Ga#3": 0.05}, "moves_for_a_longest_of_1": {"O#1": "0.00 -0.71 -0.71", "Ga#2": "0.04 0.08 0.06", "Ga#3": "-0.04 0.06 0.08"}, "changes_of_bonds_with_those_moves": {"O#1–Ga#3": 1.03, "O#1–Ga#2": -1.03}, "direction_of_O#1's_move": "0° from a ⟨110⟩ direction", "isotopes_in_r²SCAN": [{"change": "¹⁸O in place of ¹⁶O at O#1", "wavenumber_cm⁻¹": 591, "shift_cm⁻¹": -32.1}], "by_method_cm⁻¹": {"r²SCAN": 623, "PBEsol": 533, "RPBE": 523}, "methods'_range_as_%_of_their_mean": 17.9}, {"r²SCAN_wavenumber_cm⁻¹": 361, "degeneracy": 1, "lies": "27% above the host's phonon bands", "shares_of_its_kinetic_energy": {"O#1": 0.6, "Ga#2": 0.18, "Ga#3": 0.18}, "moves_for_a_longest_of_1": {"O#1": "0.96 0.20 -0.19", "Ga#2": "-0.14 -0.20 -0.10", "Ga#3": "-0.14 0.10 0.20"}, "changes_of_bonds_with_those_moves": {"O#1–Ga#3": 0.65, "O#1–Ga#2": 0.65}, "direction_of_O#1's_move": "16° from a ⟨100⟩ direction", "isotopes_in_r²SCAN": [{"change": "¹⁸O in place of ¹⁶O at O#1", "wavenumber_cm⁻¹": 349, "shift_cm⁻¹": -12.1}], "by_method_cm⁻¹": {"r²SCAN": 361, "PBEsol": 332, "RPBE": 336}, "methods'_range_as_%_of_their_mean": 8.7}], "light_atoms_in_r²SCAN": [{"atom": "O#1", "neighbours_Å": {"Ga#3": 1.872, "Ga#2": 1.872}, "angle_between_them_°": 133, "principal_axes": [{"axis": "0.00 0.71 0.71", "force_constant_eV/Å²": 20.7, "own_wavenumber_cm⁻¹": 593, "quartiles_cm⁻¹": [620, 620, 620]}, {"axis": "0.99 0.12 -0.12", "force_constant_eV/Å²": 5.41, "own_wavenumber_cm⁻¹": 303, "quartiles_cm⁻¹": [220, 360, 360]}, {"axis": "-0.17 0.70 -0.70", "force_constant_eV/Å²": 2.39, "own_wavenumber_cm⁻¹": 202, "quartiles_cm⁻¹": [180, 200, 220]}]}], "bonds_by_method_Å": {"mean from O#1 to Ga#3 and Ga#2": {"r²SCAN": 1.872, "PBEsol": 1.905, "RPBE": 1.922}}, "host_crystal": {"primitive_cell_Å": ["2.8340 -2.8341 0.0000", "-2.8340 0.0000 -2.8340", "2.8340 2.8341 0.0000"], "supercell_matrices": {"64 sites": [[2, 4, 2], [2, 0, 2], [2, 0, -2]]}}, "run_times": ["r²SCAN relaxation, force constants and local modes, in VASP, in the small cell, on a 2×2×2 k-mesh (64 atoms): 2,775 s on 32 vCPUs (AMD EPYC).", "r²SCAN relaxation and displacements, in VASP, in the small cell (64 atoms): 2,594 s on 16 vCPUs (AMD EPYC).", "PBEsol relaxation and displacements, in VASP, in the small cell, on a 2×2×2 k-mesh (64 atoms): 1,535 s on 32 vCPUs (AMD EPYC).", "RPBE relaxation and displacements, in VASP, in the small cell, on a 2×2×2 k-mesh (64 atoms): 2,163 s on 32 vCPUs (AMD EPYC).", "r²SCAN single point at another spin, in VASP, in the small cell, on a 2×2×2 k-mesh (64 atoms): 631 s on 32 vCPUs (AMD EPYC)."]}